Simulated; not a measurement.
{"formula": "Ca2CuF6", "space_group": "Cmce", "property": "magnetic ground state among collinear orders", "method": {"name": "r²SCAN", "program": "dft", "known_error": "On insulators without a U in our tests, it told rightly whether a magnet has a net moment or is an antiferromagnet in 124 of 135, missed measured ordered moments by 0.4 μB on average, and gave an order to 9 of 22 that really have none. Its competing phases and elements may have used one too. Put on one zero, their energies agreed within 0.13 meV per atom in nine of ten, but about one magnetic run in fifty ended in another state."}, "notes": ["The moments are spins alone, and a site's is that within a sphere whose radius is about 0.4 of its atom's shortest bond.", "A label such as F2 counts that element's sites, in the structure's order."], "caution": "Some of these results are doubtful; see the notes after them.", "structure": {"cell": {"a": 15.794, "b": 5.411, "c": 5.405}, "sites": [["Ca", "8d", 0.3357, 0, 0], ["Cu", "4a", 0, 0, 0], ["F", "8e", 0.25, 0.2384, 0.25], ["F", "16g", 0.0837, 0.1766, 0.8224]], "relaxed_in": "r²SCAN", "starting_structure": "a guess, made by putting other elements into another crystal's structure, and relaxing or resizing it with learned potentials"}, "values": {"magnetic_order": "ferromagnetic", "kind_of_order_is_decided_in_this_method": false, "net_moment_μB_per_formula_unit": 1.0, "magnetisation_T": 0.1, "site_moments_μB": {"Cu": 0.77, "F2": 0.06}, "list_of_orders": [{"order": "spins opposed in none of the Cu–Cu pairs at 3.82 Å, none at 5.41 Å and all at 8.35 Å", "energy_meV_per_magnetic_atom": 0.0}, {"order": "parallel spins", "energy_meV_per_magnetic_atom": 0}, {"order": "spins opposed in half of the Cu–Cu pairs at 3.82 Å, all at 5.41 Å and half at 8.35 Å", "energy_meV_per_magnetic_atom": 0.1}, {"order": "spins opposed in half of the Cu–Cu pairs at 3.82 Å, half at 5.41 Å and half at 8.35 Å", "energy_meV_per_magnetic_atom": 0.1}, {"order": "spins opposed in all of the Cu–Cu pairs at 3.82 Å, none at 5.41 Å and all at 8.35 Å", "energy_meV_per_magnetic_atom": 0.2}]}, "ground_state": {"method": "r²SCAN", "program": "dft", "energy_above_hull_meV_per_atom": 4}, "notes_on_the_results": {"notes": ["By their coarse meshes of k-points, the list's energies can be several meV off.", "The lowest orders that were compared lie within 1 meV per magnetic atom of each other, so in this method the crystal would order only below about 10 K, if at all, unless other pairs of spins couple more strongly.", "The magnetic order is undecided, since the lowest states are too close to rank with confidence. One of them has opposed spins and no net moment, and the values are for another.", "This is the lowest state found from eight collinear starts. The list's distances and energies, per Cu, are from rougher runs with fewer k-points, on the structure relaxed from parallel spins. The gap depends on the order: in r²SCAN and on the same k-points, another state, with opposed spins and no net moment, has a gap that is 0.05 eV wider. The list leaves out further states, from +0.2 up.", "Without a U, the gap in r²SCAN of a compound with moments on an open d shell can be several times too narrow."]}}